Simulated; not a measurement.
{"material": "Fm-3m PbS(100) on I4/mmm Sr₂TiO₄(001)", "family": "junctions of semiconductors and insulators", "design": {"substrate": "Sr2TiO4", "film": "PbS", "fit": 1}, "method": "One abrupt interface between two stoichiometric slabs in vacuum, at 0 K, with the film strained to the substrate. Indices are on the axes of each space group's standard setting. Each crystal was relaxed beforehand in r²SCAN+rVV10 in VASP. The learned potential PET-MAD ranked its faces and endings, and with D3 chose the arrangement, and but for magnetic metals and some other magnets set the film's thinning and inner displacements and each slab's far face, which DFT holds as they are. r²SCAN+rVV10 in our DFT code (PAW, 480 eV, dipole correction) relaxed up to 6 Å on each side of the interface, and the same atoms of each slab alone, for up to three pairs of endings. The values are those of the pair with the highest work of separation less the cost of its two cuts, which is the potential's less what the bare slabs gain in DFT. Band edges are those of the unstrained bulk crystals in HSE06, plus any spin–orbit shift, lined up by the atoms' potentials in each slab's middle, and followed to the interface along any field there. The spin–orbit shifts of PbS are HSE06's own, on that build. They're how far the whole zone's edges move, against the mean potential, when the coupling is turned on. The spin–orbit shifts of Sr₂TiO₄ are from r²SCAN in VASP.", "check_against_measurements": {"summary": "The valence offsets were compared with published measurements on 103 pairs, whatever face was measured, and the conduction offsets on 40, many of them derived from measured gaps. They were 0.91 and 0.93 eV off (root mean square). Half of the valence offsets were within 0.38 eV, but 19 missed by over 1 eV, and the worst by 3.9 eV. Sorted afterwards, those with a face that is said to be made neutral by a partly filled plane, or with a warning of a field, did no better than predicting no change, and those with a gap of over 6 eV were about 1.2 eV off. The work and the dipole are unchecked. About a fifth of the library was added after this comparison: most of its magnets, ordered alloys and semimetals, every crystal of over 24 atoms, and those with Pr, Nd or a noble gas.", "properties": {"valence offset": {"bar": "missed, with a mean error in a change of 0.92 eV, against a bar of 0.35 and 1.76 for predicting no change", "least_change_taken_as_resolved": "0.95 eV"}, "conduction offset": {"bar": "missed, with a mean error in a change of 0.70 eV, against a bar of 0.35 and 1.42 for predicting no change", "least_change_taken_as_resolved": "0.95 eV"}}}, "known_limit": "Our DFT code often warns that a k-mesh, which is shifted off Γ, lacks the crystal's symmetry. For 107 bulk crystals with that warning, the HSE06 gaps were within 0.1 eV of VASP's. Its effect on the slabs is untested.", "warnings": ["Nothing tests how far the two crystals would react in time, or whether this interface could be grown. Other faces, endings or oxygen contents can give very different values."], "caution": "Some of these results are doubtful; see the notes after them.", "substrate": {"formula": "Sr2TiO4", "space_group": "I4/mmm", "lattice_lengths_A": [3.881, 3.881, 12.579], "face": "(001)", "cells_in_the_ending": 1, "outer_planes_before_relaxing": "SrO, TiO₂ at 2.0 Å", "on_the_relaxed_bare_face": "each element's outermost atom lies at a depth of 0.0 Å for O, 0.2 Å for Sr and 1.9 Å for Ti", "hse06_gap_eV": 3.53, "r2scan_rvv10_gap_without_spin_orbit_coupling_eV": 2.43, "spin_orbit_coupling_included": true, "bare_ionisation_energy_eV": 4.86, "bare_electron_affinity_eV": 1.32}, "film": {"formula": "PbS", "space_group": "Fm-3m", "lattice_lengths_A": [5.944, 5.944, 5.944], "face": "(100)", "cells_in_the_ending": 1, "outer_planes_before_relaxing": "PbS, PbS at 3.0 Å", "on_the_relaxed_bare_face": "each element's outermost atom lies at a depth of 0.0 Å for Pb and 0.0 Å for S", "note": "The lattice lengths are the unstrained crystal's, and the bare levels the strained film's.", "hse06_gap_eV": 0.3, "r2scan_rvv10_gap_without_spin_orbit_coupling_eV": 0.59, "spin_orbit_coupling_included": true, "bare_ionisation_energy_eV": 4.56, "bare_electron_affinity_eV": 4.26}, "fit": "4 cells of PbS(100) on 5 of Sr₂TiO₄(001), with [01-1] along [2-10], in 75.3 Å² and 169 atoms; the film is strained by +3.2% and +3.2% in the plane and −0.9% along its normal", "values": {"valence_offset_eV": 1.97, "conduction_offset_eV": -1.26, "work_of_separation_J_per_m2": 0.59, "shortest_distance_across_A": 2.38, "interface_dipole_eV": 1.68, "alignment": "straddling (type I), with the lower conduction edge in PbS and the higher valence edge in PbS"}, "standard_errors": {}, "definitions": {"valence_offset_eV": "The film's valence edge less the substrate's.", "conduction_offset_eV": "The film's conduction edge less the substrate's.", "work_of_separation_J_per_m2": "The energy to part the interface into two relaxed slabs, with the film still strained.", "shortest_distance_across_A": "The shortest distance between an atom of the substrate and one of the film.", "interface_dipole_eV": "How far joining raises the film's levels against the substrate's, from where a common vacuum level puts them."}, "search": ["the learned potential PET-MAD, with D3's dispersion, relaxed 32 placings, and has a work of separation of 0.61 J/m² for this one", "Sr₂TiO₄ ends, before relaxing and in one cell of its face, in SrO, TiO₂ at 2.0 Å", "PbS ends, before relaxing and in one cell of its face, in PbS, PbS at 3.0 Å"], "other_endings": [], "bonding": "shortest distance across 2.38 Å (Pb–O, the film's atom first); contacts within 1.17 times their covalent radii and 0.7 Å of both atoms' shortest: Pb–O 2.7 per nm² at 2.38–2.39 Å, S–Sr 5.3 per nm² at 3.16–3.47 Å, Pb–Sr 2.7 per nm² at 3.42 Å", "structure": {"cell_A": [[3.881, 7.763, 0.0], [-7.763, 3.881, 0.0], [0.0, 0.0, 53.76]], "symbols": "O Sr Ti O O Sr O O Sr Ti O O Sr O O Sr Ti O O Sr O O Sr Ti O O Sr O O Sr Ti O O Sr O O Sr Ti O O Sr O O Sr Ti O O Sr O O Sr Ti O O Sr O O Sr Ti O O Sr O O Sr Ti O O Sr O O Sr Ti O O Sr O O Sr Ti O O Sr O O Sr Ti O O Sr O O Sr Ti O O Sr O O Sr Ti O O Sr O Pb S Pb S Pb S Pb S Pb S Pb S Pb S Pb S Pb S Pb S Pb S Pb S Pb S Pb S Pb S Pb S Pb S Pb S Pb S Pb S Pb S Pb S Pb S Pb S Pb S Pb S Pb S Pb S Pb S Pb S Pb S Pb S", "substrate_atoms": 105, "positions_from_the_learned_potential_A": [[-3.89, 3.88, 6.89], [-1.94, 5.83, 7.05], [-3.88, 3.89, 8.83], [-1.94, 3.88, 8.84], [-3.88, 5.82, 8.84], [-1.94, 5.82, 10.68], [-3.89, 3.88, 10.84], [-1.94, 5.82, 13.15], [-3.88, 3.88, 13.31], [-1.94, 5.82, 15.14], [-3.88, 5.82, 15.14], [-1.94, 3.88, 15.14], [-3.88, 3.88, 16.97], [-1.94, 5.82, 17.13], [-3.88, 3.91, 19.49], [-1.89, 5.82, 19.61], [-3.9, 3.89, 21.41], [-1.96, 3.88, 21.48], [-3.87, 5.82, 21.56], [-1.87, 5.75, 23.32], [0.04, 7.64, 23.32], [-3.89, 7.76, 6.89], [-1.94, 9.71, 7.05], [-3.88, 7.77, 8.83], [-1.94, 7.76, 8.84], [-3.88, 9.7, 8.84], [-1.94, 9.71, 10.68], [-3.89, 7.76, 10.84], [-1.94, 9.7, 13.15], [-3.88, 7.76, 13.31], [-1.94, 9.7, 15.14], [-3.88, 9.7, 15.14], [-1.94, 7.76, 15.14], [-3.88, 7.76, 16.97], [-1.94, 9.7, 17.13], [-3.87, 7.73, 19.5], [-1.94, 9.7, 19.61], [-3.86, 7.75, 21.42], [-1.95, 7.76, 21.45], [-3.87, 9.69, 21.48], [-1.94, 9.71, 23.25], [-3.94, 3.83, 23.57], [3.87, 7.76, 6.89], [-5.82, 5.83, 7.05], [-7.76, 3.89, 8.83], [-5.83, 3.88, 8.84], [-0.0, 1.94, 8.84], [-5.82, 5.82, 10.68], [3.88, 7.76, 10.84], [-5.82, 5.82, 13.15], [-7.76, 3.88, 13.31], [-5.82, 5.82, 15.14], [0.0, 1.94, 15.14], [-5.82, 3.88, 15.14], [-7.76, 3.88, 16.97], [-5.82, 5.82, 17.13], [-3.84, 11.62, 19.42], [-5.87, 5.83, 19.6], [-0.0, 0.02, 21.45], [-5.8, 3.88, 21.45], [0.01, 1.95, 21.37], [-5.89, 5.88, 23.31], [-3.8, 7.82, 23.55], [-0.01, 3.88, 6.89], [1.95, 5.83, 7.05], [0.0, 3.89, 8.83], [1.94, 3.88, 8.84], [-0.0, 5.82, 8.84], [1.94, 5.82, 10.68], [-0.0, 3.88, 10.84], [1.94, 5.82, 13.15], [0.0, 3.88, 13.31], [1.94, 5.82, 15.14], [0.0, 5.82, 15.14], [-5.82, 7.76, 15.14], [0.0, 3.88, 16.97], [1.94, 5.82, 17.13], [0.01, 3.88, 19.42], [1.93, 5.84, 19.6], [0.0, 3.88, 21.47], [-5.79, 7.76, 21.49], [0.0, 5.8, 21.37], [2.02, 5.85, 23.26], [-0.02, 0.12, 23.32], [-0.01, 7.76, 6.89], [-1.94, 1.95, 7.05], [0.0, 7.77, 8.83], [1.94, 7.76, 8.84], [-0.0, 9.7, 8.84], [-1.94, 1.94, 10.68], [-0.0, 7.76, 10.84], [-1.94, 1.94, 13.15], [0.0, 7.76, 13.31], [-1.94, 1.94, 15.14], [-3.88, 1.94, 15.14], [1.94, 7.76, 15.14], [0.0, 7.76, 16.97], [-1.94, 1.94, 17.13], [-0.03, 7.78, 19.42], [-1.93, 1.92, 19.6], [0.0, 7.74, 21.46], [1.95, 7.76, 21.38], [-3.89, 1.95, 21.48], [-2.02, 1.92, 23.27], [-0.0, 3.87, 23.34], [-0.02, 8.86, 46.87], [-2.86, 7.6, 46.85], [-2.9, 7.77, 44.1], [0.03, 8.69, 44.13], [0.01, 8.73, 41.0], [-2.9, 7.76, 41.0], [-2.9, 7.76, 38.05], [0.01, 8.73, 38.05], [0.01, 8.73, 35.1], [-2.9, 7.76, 35.1], [-2.9, 7.76, 32.16], [0.01, 8.73, 32.16], [-0.02, 8.87, 29.09], [-2.98, 7.7, 29.16], [-3.37, 7.82, 25.92], [0.21, 8.98, 26.22], [-1.96, 4.98, 46.87], [-4.8, 3.72, 46.85], [-4.84, 3.88, 44.1], [-1.91, 4.8, 44.13], [-1.93, 4.85, 41.0], [-4.84, 3.88, 41.0], [-4.84, 3.88, 38.05], [-1.93, 4.85, 38.05], [-1.93, 4.85, 35.1], [-4.84, 3.88, 35.1], [-4.84, 3.88, 32.16], [-1.93, 4.85, 32.16], [-2.07, 4.92, 29.19], [-4.75, 3.91, 29.17], [-4.37, 3.83, 25.92], [-1.85, 4.65, 26.29], [-3.9, 10.8, 46.87], [1.02, 5.66, 46.85], [0.98, 5.82, 44.1], [-3.86, 10.63, 44.13], [-3.87, 10.67, 41.0], [0.98, 5.82, 41.0], [0.98, 5.82, 38.05], [-3.87, 10.67, 38.05], [-3.87, 10.67, 35.1], [0.98, 5.82, 35.1], [0.98, 5.82, 32.16], [-3.87, 10.67, 32.16], [-3.86, 10.56, 29.09], [1.05, 5.85, 29.14], [0.91, 5.83, 26.51], [-4.06, 10.43, 26.22], [-5.84, 6.92, 46.87], [-0.92, 1.78, 46.85], [-0.96, 1.94, 44.1], [-5.8, 6.74, 44.13], [-5.81, 6.79, 41.0], [-0.96, 1.94, 41.0], [-0.96, 1.94, 38.05], [-5.81, 6.79, 38.05], [-5.81, 6.79, 35.1], [-0.96, 1.94, 35.1], [-0.96, 1.94, 32.16], [-5.81, 6.79, 32.16], [-5.69, 6.74, 29.19], [-1.02, 1.85, 29.14], [-0.89, 1.92, 26.5], [-5.89, 6.98, 26.28]], "relaxed_positions_A": [[-3.89, 3.88, 6.89], [-1.94, 5.83, 7.05], [-3.88, 3.89, 8.83], [-1.94, 3.88, 8.84], [-3.88, 5.82, 8.84], [-1.94, 5.82, 10.68], [-3.89, 3.88, 10.84], [-1.94, 5.82, 13.15], [-3.88, 3.88, 13.31], [-1.94, 5.82, 15.14], [-3.88, 5.82, 15.14], [-1.94, 3.88, 15.14], [-3.88, 3.88, 16.97], [-1.94, 5.82, 17.13], [-3.88, 3.91, 19.48], [-1.89, 5.81, 19.6], [-3.9, 3.89, 21.39], [-1.97, 3.88, 21.48], [-3.88, 5.82, 21.54], [-1.87, 5.76, 23.31], [0.03, 7.65, 23.31], [-3.89, 7.76, 6.89], [-1.94, 9.71, 7.05], [-3.88, 7.77, 8.83], [-1.94, 7.76, 8.84], [-3.88, 9.7, 8.84], [-1.94, 9.71, 10.68], [-3.89, 7.76, 10.84], [-1.94, 9.7, 13.15], [-3.88, 7.76, 13.31], [-1.94, 9.7, 15.14], [-3.88, 9.7, 15.14], [-1.94, 7.76, 15.14], [-3.88, 7.76, 16.97], [-1.94, 9.7, 17.13], [-3.88, 7.73, 19.48], [-1.94, 9.7, 19.6], [-3.86, 7.75, 21.39], [-1.95, 7.76, 21.44], [-3.87, 9.69, 21.47], [-1.94, 9.71, 23.25], [-3.96, 3.83, 23.57], [3.87, 7.76, 6.89], [-5.82, 5.83, 7.05], [-7.76, 3.89, 8.83], [-5.83, 3.88, 8.84], [-0.0, 1.94, 8.84], [-5.82, 5.82, 10.68], [3.88, 7.76, 10.84], [-5.82, 5.82, 13.15], [-7.76, 3.88, 13.31], [-5.82, 5.82, 15.14], [0.0, 1.94, 15.14], [-5.82, 3.88, 15.14], [-7.76, 3.88, 16.97], [-5.82, 5.82, 17.13], [-3.85, 11.62, 19.41], [-5.87, 5.83, 19.6], [-0.0, 0.02, 21.45], [-5.81, 3.88, 21.44], [0.0, 1.95, 21.36], [-5.89, 5.88, 23.31], [-3.8, 7.81, 23.57], [-0.01, 3.88, 6.89], [1.95, 5.83, 7.05], [0.0, 3.89, 8.83], [1.94, 3.88, 8.84], [-0.0, 5.82, 8.84], [1.94, 5.82, 10.68], [-0.0, 3.88, 10.84], [1.94, 5.82, 13.15], [0.0, 3.88, 13.31], [1.94, 5.82, 15.14], [0.0, 5.82, 15.14], [-5.82, 7.76, 15.14], [0.0, 3.88, 16.97], [1.94, 5.82, 17.13], [0.0, 3.88, 19.41], [1.93, 5.84, 19.6], [0.0, 3.88, 21.47], [-5.79, 7.76, 21.48], [-0.0, 5.81, 21.36], [2.02, 5.85, 23.26], [-0.03, 0.11, 23.31], [-0.01, 7.76, 6.89], [-1.94, 1.95, 7.05], [0.0, 7.77, 8.83], [1.94, 7.76, 8.84], [-0.0, 9.7, 8.84], [-1.94, 1.94, 10.68], [-0.0, 7.76, 10.84], [-1.94, 1.94, 13.15], [0.0, 7.76, 13.31], [-1.94, 1.94, 15.14], [-3.88, 1.94, 15.14], [1.94, 7.76, 15.14], [0.0, 7.76, 16.97], [-1.94, 1.94, 17.13], [-0.03, 7.79, 19.41], [-1.92, 1.92, 19.59], [0.0, 7.74, 21.45], [1.94, 7.76, 21.37], [-3.89, 1.96, 21.47], [-2.02, 1.92, 23.26], [0.0, 3.88, 23.33], [-0.02, 8.86, 46.85], [-2.86, 7.6, 46.83], [-2.9, 7.76, 44.07], [0.03, 8.68, 44.1], [0.01, 8.73, 40.97], [-2.9, 7.76, 40.97], [-2.9, 7.76, 38.03], [0.01, 8.73, 38.03], [0.01, 8.73, 35.08], [-2.9, 7.76, 35.08], [-2.9, 7.76, 32.13], [0.01, 8.73, 32.13], [-0.03, 8.85, 29.08], [-2.96, 7.71, 29.16], [-3.36, 7.82, 25.91], [0.2, 8.96, 26.22], [-1.96, 4.98, 46.85], [-4.8, 3.72, 46.83], [-4.84, 3.88, 44.07], [-1.91, 4.8, 44.1], [-1.93, 4.85, 40.97], [-4.84, 3.88, 40.97], [-4.84, 3.88, 38.03], [-1.93, 4.85, 38.03], [-1.93, 4.85, 35.08], [-4.84, 3.88, 35.08], [-4.84, 3.88, 32.13], [-1.93, 4.85, 32.13], [-2.05, 4.92, 29.18], [-4.79, 3.91, 29.16], [-4.39, 3.82, 25.91], [-1.85, 4.67, 26.29], [-3.9, 10.8, 46.85], [1.02, 5.66, 46.83], [0.98, 5.82, 44.07], [-3.85, 10.62, 44.1], [-3.87, 10.67, 40.97], [0.98, 5.82, 40.97], [0.98, 5.82, 38.03], [-3.87, 10.67, 38.03], [-3.87, 10.67, 35.08], [0.98, 5.82, 35.08], [0.98, 5.82, 32.13], [-3.87, 10.67, 32.13], [-3.83, 10.56, 29.08], [1.01, 5.86, 29.14], [0.9, 5.82, 26.49], [-4.06, 10.44, 26.22], [-5.84, 6.92, 46.85], [-0.92, 1.78, 46.83], [-0.96, 1.94, 44.07], [-5.8, 6.74, 44.1], [-5.81, 6.79, 40.97], [-0.96, 1.94, 40.97], [-0.96, 1.94, 38.03], [-5.81, 6.79, 38.03], [-5.81, 6.79, 35.08], [-0.96, 1.94, 35.08], [-0.96, 1.94, 32.13], [-5.81, 6.79, 32.13], [-5.7, 6.72, 29.18], [-0.98, 1.87, 29.14], [-0.89, 1.93, 26.49], [-5.89, 6.96, 26.29]], "largest_force_eV_per_A": 0.012}, "notes_on_the_results": {"warnings": ["Spin–orbit coupling may close or invert PbS's gap, so its edges may be out by a few tenths of an eV.", "The comparison with measurements had no search of the whole zone, and took every spin–orbit shift from r²SCAN, so it doesn't test how the edges of PbS are found here."]}, "run_times": ["structure search with the learned potential PET-MAD and D3 (169 atoms): 339 s on 16 vCPUs (AMD EPYC).", "r²SCAN+rVV10 potentials and edges of a bulk crystal in our DFT code, 2 runs (2 to 7 atoms): 4 to 5 s each on 16 vCPUs (AMD EPYC).", "HSE06 band edges of a bulk crystal in our DFT code, 2 runs (2 to 7 atoms): 5 to 8 s each on 16 vCPUs (AMD EPYC).", "r²SCAN+rVV10 relaxation of a slab in our DFT code, 3 runs (64 to 169 atoms): 35 to 557 s each on 16 vCPUs (Intel Xeon).", "r²SCAN+rVV10 single point of a slab in our DFT code (169 atoms): 494 s on 60 vCPUs (Intel Xeon).", "r²SCAN+rVV10 single point of a slab in our DFT code, 2 runs (64 to 105 atoms): 51 to 119 s each on 16 vCPUs (AMD EPYC, Intel Xeon).", "HSE06 band edges of Sr₂TiO₄, at listed points and over the zone, in our DFT code (7 atoms): 10 s on 16 vCPUs (AMD EPYC).", "HSE06 band edges of PbS, at listed points and over the zone, in our DFT code (2 atoms): 9 s on 16 vCPUs (AMD EPYC).", "HSE06 band edges of PbS over the zone, without and with spin–orbit coupling, each started from r²SCAN, in our DFT code (2 atoms): 54 s on 16 vCPUs (Intel Xeon)."]}